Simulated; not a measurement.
{"formula": "RaAcAgTe3", "space_group": "Cmcm", "property": "Bader charges", "method": {"name": "r²SCAN+rVV10, with Bader's analysis of the density", "program": "our DFT code", "known_error": "In our tests on over 100 crystals, our DFT code's and VASP's mean charges of an element differed by 0.01 e in the median, and by about 0.3 e at most, in perchlorates, where our DFT code's match a calculation with all the electrons."}, "notes": ["Sites are numbered by element in the order of the structure's list, and are given only where an element's atoms differ by 0.05 e or more.", "A Bader charge is not an oxidation state: in a salt it's usually smaller, and in an alloy it also counts how the atoms share the space.", "Our own script averages the atoms' charges, and gives any maximum of the density on a bond between two like atoms of a non-metal or metalloid to those atoms.", "The values leave out spin–orbit coupling.", "The remaining notes are on the crystal's structure and ground state.", "Nearly all the compounds of Ra from which the hull is built are copies of like elements' compounds, so a missing competing phase is likelier than usual.", "r²SCAN+rVV10 puts Cu's and Ag's filled d levels too high, so such a compound's gap is typically 0.6 to 1.1 eV too narrow, and can close.", "With spin–orbit coupling a gap in r²SCAN+rVV10 is usually too narrow, so it needn't be nearer the real one than the gap without."], "structure": {"cell": {"a": 4.727, "b": 15.344, "c": 12.18}, "sites": [["Ag", "4c", 0, 0.4685, 0.25], ["Ra", "4c", 0, 0.7508, 0.25], ["Ac", "4a", 0, 0, 0], ["Te", "4c", 0, 0.0775, 0.25], ["Te", "8f", 0, 0.3564, 0.0646]], "relaxed_in": "r²SCAN+rVV10", "starting_structure": "a guess, made by putting other elements into another crystal's structure, with its cell estimated from like compounds, by learned potentials and a fit to DFT's volumes"}, "values": {"mean_charges_e": {"Ag": 0.01, "Ra": 1.47, "Ac": 1.9, "Te": -1.13}, "charges_of_unlike_sites_e": {"Te1": -1.08, "Te2": -1.15}, "mean_basin_volumes_Å3": {"Ag": 23.9, "Ra": 33.4, "Ac": 26.6, "Te": 45.6}}, "ground_state": {"method": "r²SCAN+rVV10", "program": "our DFT code", "energy_above_hull_meV_per_atom": 0, "magnetic_order": "none"}, "run_times": {"this_property": ["Our DFT code, r²SCAN+rVV10 single point with Bader charges (12 atoms, 96 k-points): 2.1 min on 4 vCPUs (Intel Xeon)."]}}